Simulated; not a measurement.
{"material": "I4₁/a BaWO₄(001) on Cmc2₁ Rb₂Se₃(010)", "family": "junctions of semiconductors and insulators", "design": {"substrate": "Rb2Se3", "film": "BaWO4", "fit": 1}, "method": "One abrupt interface between two stoichiometric slabs in vacuum, at 0 K, with the film strained to the substrate. Indices are on the axes of each space group's standard setting. Each crystal was relaxed beforehand in r²SCAN+rVV10 in VASP. The learned potential PET-MAD ranked its faces and endings, and with D3 chose the arrangement, and but for magnetic metals and some other magnets set the film's thinning and inner displacements and each slab's far face, which DFT holds as they are. r²SCAN+rVV10 in our DFT code (PAW, 480 eV, dipole correction) relaxed up to 6 Å on each side of the interface, and the same atoms of each slab alone, for up to three pairs of endings. The values are those of the pair with the highest work of separation less the cost of its two cuts, which is the potential's less what the bare slabs gain in DFT. Band edges are those of the unstrained bulk crystals in HSE06, plus any spin–orbit shift from r²SCAN in VASP, lined up by the atoms' potentials in each slab's middle, and followed to the interface along any field there.", "check_against_measurements": {"summary": "The valence offsets were compared with published measurements on 103 pairs, whatever face was measured, and the conduction offsets on 40, many of them derived from measured gaps. They were 0.91 and 0.93 eV off (root mean square). Half of the valence offsets were within 0.38 eV, but 19 missed by over 1 eV, and the worst by 3.9 eV. Sorted afterwards, those with a face that is said to be made neutral by a partly filled plane, or with a warning of a field, did no better than predicting no change, and those with a gap of over 6 eV were about 1.2 eV off. The work and the dipole are unchecked. About a fifth of the library was added after this comparison: most of its magnets, ordered alloys and semimetals, every crystal of over 24 atoms, and those with Pr, Nd or a noble gas.", "properties": {"valence offset": {"bar": "missed, with a mean error in a change of 0.92 eV, against a bar of 0.35 and 1.76 for predicting no change", "least_change_taken_as_resolved": "0.95 eV"}, "conduction offset": {"bar": "missed, with a mean error in a change of 0.70 eV, against a bar of 0.35 and 1.42 for predicting no change", "least_change_taken_as_resolved": "0.95 eV"}}}, "known_limit": "Our DFT code often warns that a k-mesh, which is shifted off Γ, lacks the crystal's symmetry. For 107 bulk crystals with that warning, the HSE06 gaps were within 0.1 eV of VASP's. Its effect on the slabs is untested.", "warnings": ["Nothing tests how far the two crystals would react in time, or whether this interface could be grown. Other faces, endings or oxygen contents can give very different values."], "substrate": {"formula": "Rb2Se3", "space_group": "Cmc2_1", "lattice_lengths_A": [7.808, 10.818, 7.88], "face": "(010)", "cells_in_the_ending": 1, "outer_planes_before_relaxing": "Rb₂, Se₂ at 0.9 Å, Se at 1.5 Å, Se at 2.3 Å", "on_the_relaxed_bare_face": "each element's outermost atom lies at a depth of 0.0 Å for Rb and 0.7 Å for Se", "hse06_gap_eV": 1.54, "r2scan_rvv10_gap_without_spin_orbit_coupling_eV": 0.94, "spin_orbit_coupling_included": true, "bare_ionisation_energy_eV": 3.6, "bare_electron_affinity_eV": 2.06}, "film": {"formula": "BaWO4", "space_group": "I4_1/a", "lattice_lengths_A": [5.609, 5.609, 12.56], "face": "(001)", "cells_in_the_ending": 1, "outer_planes_before_relaxing": "O₂, BaW at 1.0 Å, O₂ at 2.0 Å", "on_the_relaxed_bare_face": "each element's outermost atom lies at a depth of 0.0 Å for O, 0.9 Å for Ba and 1.0 Å for W", "note": "The lattice lengths are the unstrained crystal's, and the bare levels the strained film's.", "hse06_gap_eV": 6.22, "r2scan_rvv10_gap_without_spin_orbit_coupling_eV": 5.19, "spin_orbit_coupling_included": true, "bare_ionisation_energy_eV": 7.99, "bare_electron_affinity_eV": 1.77}, "fit": "2 cells of BaWO₄(001) on 1 of Rb₂Se₃(010), with [1-10] along [100], in 61.5 Å² and 122 atoms; the film is strained by −0.7% and −1.6% in the plane and +0.1% along its normal", "values": {"valence_offset_eV": -3.89, "conduction_offset_eV": 0.78, "work_of_separation_J_per_m2": 0.35, "shortest_distance_across_A": 2.88, "interface_dipole_eV": 0.5, "alignment": "straddling (type I), with the lower conduction edge in Rb₂Se₃ and the higher valence edge in Rb₂Se₃"}, "standard_errors": {}, "definitions": {"valence_offset_eV": "The film's valence edge less the substrate's.", "conduction_offset_eV": "The film's conduction edge less the substrate's.", "work_of_separation_J_per_m2": "The energy to part the interface into two relaxed slabs, with the film still strained.", "shortest_distance_across_A": "The shortest distance between an atom of the substrate and one of the film.", "interface_dipole_eV": "How far joining raises the film's levels against the substrate's, from where a common vacuum level puts them."}, "search": ["the learned potential PET-MAD, with D3's dispersion, relaxed 32 placings, and has a work of separation of 0.43 J/m² for this one", "Rb₂Se₃ ends, before relaxing and in one cell of its face, in Rb₂, Se₂ at 0.9 Å, Se at 1.5 Å, Se at 2.3 Å", "BaWO₄ ends, before relaxing and in one cell of its face, in O₂, BaW at 1.0 Å, O₂ at 2.0 Å"], "other_endings": [], "bonding": "shortest distance across 2.88 Å (O–Rb, the film's atom first); contacts within 1.17 times their covalent radii and 0.7 Å of both atoms' shortest: O–Rb 6.5 per nm² at 2.88–3.14 Å, Ba–Se 1.6 per nm² at 3.48 Å", "structure": {"cell_A": [[7.808, 0.0, 0.0], [0.0, 7.88, 0.0], [0.0, 0.0, 60.48]], "symbols": "Rb Rb Se Se Se Se Se Se Rb Rb Rb Rb Se Se Se Se Se Se Rb Rb Rb Rb Se Se Se Se Se Se Rb Rb Rb Rb Se Se Se Se Se Se Rb Rb Rb Rb Se Se Se Se Se Se Rb Rb O O Ba W O O O O Ba W O O O O Ba W O O O O Ba W O O O O Ba W O O O O Ba W O O O O Ba W O O O O Ba W O O O O Ba W O O O O Ba W O O O O Ba W O O O O Ba W O O", "substrate_atoms": 50, "positions_from_the_learned_potential_A": [[3.9, 7.72, 7.74], [7.8, 2.42, 7.82], [5.92, 5.15, 8.47], [1.89, 5.15, 8.47], [0.0, 6.53, 8.95], [3.9, 2.62, 9.81], [5.79, 1.23, 10.32], [2.01, 1.23, 10.32], [3.9, 6.13, 11.11], [7.8, 3.98, 11.31], [0.0, 0.0, 12.98], [3.9, 2.22, 13.2], [2.03, 5.16, 13.9], [5.77, 5.16, 13.9], [3.9, 6.56, 14.43], [0.0, 2.62, 15.25], [1.87, 1.22, 15.78], [5.94, 1.22, 15.78], [0.0, 6.16, 16.48], [3.9, 3.94, 16.7], [3.9, 0.0, 18.39], [0.0, 2.22, 18.61], [5.94, 5.16, 19.31], [1.87, 5.16, 19.31], [0.0, 6.56, 19.84], [3.9, 2.62, 20.66], [5.77, 1.22, 21.19], [2.03, 1.22, 21.19], [3.9, 6.16, 21.89], [0.0, 3.94, 22.11], [0.0, 0.0, 23.8], [3.9, 2.22, 24.01], [2.03, 5.16, 24.72], [5.77, 5.16, 24.72], [3.9, 6.56, 25.25], [0.0, 2.62, 26.07], [1.87, 1.22, 26.6], [5.94, 1.22, 26.6], [0.0, 6.16, 27.3], [3.9, 3.94, 27.52], [3.85, 7.87, 29.2], [0.1, 2.21, 29.42], [5.88, 5.15, 30.12], [1.85, 5.19, 30.2], [7.74, 6.53, 30.67], [3.82, 2.58, 31.62], [5.72, 1.19, 31.74], [1.98, 1.21, 32.27], [3.91, 6.39, 32.8], [7.68, 3.75, 32.83], [3.58, 5.71, 52.74], [0.3, 4.59, 52.74], [7.81, 7.12, 51.84], [3.9, 7.12, 51.72], [1.49, 2.83, 50.79], [2.41, 7.48, 50.77], [0.52, 5.51, 49.67], [3.38, 4.79, 49.66], [1.95, 1.21, 48.65], [1.95, 5.15, 48.66], [2.28, 6.58, 47.64], [1.62, 3.73, 47.64], [7.48, 5.7, 46.54], [4.23, 4.6, 46.54], [3.9, 7.12, 45.52], [7.81, 7.12, 45.52], [1.42, 6.79, 44.49], [2.49, 3.51, 44.49], [4.44, 5.48, 43.4], [7.27, 4.82, 43.4], [1.95, 5.15, 42.37], [1.95, 1.21, 42.37], [2.28, 2.63, 41.35], [1.62, 7.67, 41.35], [3.57, 5.7, 40.25], [0.33, 4.6, 40.25], [0.01, 7.16, 39.27], [3.91, 7.12, 39.24], [1.4, 2.83, 38.19], [2.5, 7.46, 38.19], [0.47, 5.57, 37.15], [3.42, 4.71, 37.09], [1.97, 1.22, 35.95], [1.93, 5.15, 36.2], [2.31, 6.51, 35.15], [1.49, 3.79, 35.15], [7.48, 1.77, 52.74], [4.2, 0.65, 52.74], [3.9, 3.18, 51.84], [7.8, 3.18, 51.72], [5.4, 6.77, 50.79], [6.31, 3.54, 50.77], [4.43, 1.57, 49.67], [7.28, 0.85, 49.66], [5.85, 5.15, 48.65], [5.85, 1.21, 48.66], [6.18, 2.63, 47.64], [5.52, 7.67, 47.64], [3.57, 1.76, 46.54], [0.33, 0.66, 46.54], [7.81, 3.18, 45.52], [3.9, 3.18, 45.52], [5.32, 2.85, 44.49], [6.39, 7.45, 44.49], [0.53, 1.54, 43.4], [3.37, 0.88, 43.4], [5.85, 1.21, 42.37], [5.85, 5.15, 42.37], [6.18, 6.58, 41.35], [5.52, 3.73, 41.35], [7.48, 1.76, 40.25], [4.23, 0.66, 40.25], [3.89, 3.15, 39.27], [7.81, 3.18, 39.24], [5.34, 6.75, 38.24], [6.37, 3.53, 38.24], [4.4, 1.58, 37.04], [7.34, 0.81, 37.0], [5.86, 5.14, 36.2], [5.85, 1.19, 36.07], [6.2, 2.63, 35.08], [5.47, 7.63, 35.1]], "relaxed_positions_A": [[3.9, 7.72, 7.74], [7.8, 2.42, 7.82], [5.92, 5.15, 8.47], [1.89, 5.15, 8.47], [0.0, 6.53, 8.95], [3.9, 2.62, 9.81], [5.79, 1.23, 10.32], [2.01, 1.23, 10.32], [3.9, 6.13, 11.11], [7.8, 3.98, 11.31], [0.0, 0.0, 12.98], [3.9, 2.22, 13.2], [2.03, 5.16, 13.9], [5.77, 5.16, 13.9], [3.9, 6.56, 14.43], [0.0, 2.62, 15.25], [1.87, 1.22, 15.78], [5.94, 1.22, 15.78], [0.0, 6.16, 16.48], [3.9, 3.94, 16.7], [3.9, 0.0, 18.39], [0.0, 2.22, 18.61], [5.94, 5.16, 19.31], [1.87, 5.16, 19.31], [0.0, 6.56, 19.84], [3.9, 2.62, 20.66], [5.77, 1.22, 21.19], [2.03, 1.22, 21.19], [3.9, 6.16, 21.89], [0.0, 3.94, 22.11], [0.0, 0.0, 23.8], [3.9, 2.22, 24.01], [2.03, 5.16, 24.72], [5.77, 5.16, 24.72], [3.9, 6.56, 25.25], [0.0, 2.62, 26.07], [1.87, 1.22, 26.6], [5.94, 1.22, 26.6], [0.0, 6.16, 27.3], [3.9, 3.94, 27.52], [3.86, 7.94, 29.23], [0.08, 2.18, 29.43], [5.88, 5.16, 30.1], [1.85, 5.17, 30.2], [7.74, 6.54, 30.66], [3.87, 2.6, 31.73], [5.75, 1.16, 31.83], [1.99, 1.22, 32.34], [3.89, 6.36, 32.71], [7.67, 3.77, 32.74], [3.58, 5.71, 52.67], [0.3, 4.59, 52.67], [7.81, 7.12, 51.77], [3.9, 7.12, 51.65], [1.5, 2.83, 50.72], [2.42, 7.48, 50.71], [0.53, 5.51, 49.6], [3.38, 4.8, 49.6], [1.96, 1.21, 48.59], [1.96, 5.15, 48.59], [2.29, 6.58, 47.57], [1.62, 3.73, 47.57], [7.48, 5.7, 46.47], [4.24, 4.6, 46.47], [3.91, 7.12, 45.45], [7.81, 7.12, 45.45], [1.42, 6.79, 44.42], [2.49, 3.51, 44.42], [4.44, 5.48, 43.33], [7.27, 4.82, 43.33], [1.95, 5.15, 42.3], [1.95, 1.21, 42.3], [2.29, 2.64, 41.28], [1.62, 7.67, 41.28], [3.58, 5.7, 40.18], [0.34, 4.6, 40.18], [0.02, 7.16, 39.18], [3.92, 7.12, 39.16], [1.41, 2.84, 38.13], [2.51, 7.44, 38.12], [0.45, 5.54, 37.13], [3.44, 4.72, 37.06], [1.98, 1.23, 35.82], [1.93, 5.15, 36.18], [2.3, 6.52, 35.12], [1.49, 3.81, 35.12], [7.49, 1.77, 52.67], [4.21, 0.65, 52.67], [3.91, 3.18, 51.77], [7.81, 3.18, 51.65], [5.4, 6.77, 50.72], [6.32, 3.54, 50.71], [4.43, 1.57, 49.6], [7.29, 0.85, 49.6], [5.86, 5.15, 48.59], [5.86, 1.21, 48.59], [6.19, 2.64, 47.57], [5.53, 7.67, 47.57], [3.58, 1.76, 46.47], [0.34, 0.66, 46.47], [7.81, 3.18, 45.45], [3.91, 3.18, 45.45], [5.32, 2.85, 44.42], [6.4, 7.45, 44.42], [0.54, 1.54, 43.33], [3.37, 0.88, 43.33], [5.86, 1.21, 42.3], [5.86, 5.15, 42.3], [6.19, 6.58, 41.28], [5.53, 3.73, 41.28], [7.48, 1.76, 40.18], [4.24, 0.66, 40.18], [3.89, 3.15, 39.18], [7.81, 3.18, 39.16], [5.35, 6.74, 38.17], [6.37, 3.53, 38.17], [4.4, 1.55, 37.03], [7.36, 0.82, 37.0], [5.86, 5.12, 36.09], [5.86, 1.18, 36.06], [6.2, 2.61, 35.07], [5.5, 7.62, 35.09]], "largest_force_eV_per_A": 0.046}, "run_times": ["structure search with the learned potential PET-MAD and D3 (122 atoms): 247 s on 16 vCPUs (Intel Xeon).", "r²SCAN+rVV10 potentials and edges of a bulk crystal in our DFT code, 2 runs (10 to 12 atoms): 6 to 10 s each on 16 vCPUs (AMD EPYC).", "HSE06 band edges of a bulk crystal in our DFT code, 2 runs (10 to 12 atoms): 25 to 28 s each on 16 vCPUs (AMD EPYC, Intel Xeon).", "r²SCAN+rVV10 relaxation of a slab in our DFT code, 3 runs (50 to 122 atoms): 39 to 374 s each on 16 vCPUs (AMD EPYC, Intel Xeon).", "r²SCAN+rVV10 single point of a slab in our DFT code, 3 runs (50 to 122 atoms): 54 to 481 s each on 16 vCPUs (AMD EPYC, Intel Xeon)."]}